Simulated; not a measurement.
{"series": "Wet etching by F⁻ with NH₄⁺, with 3 further water molecules: B–OSi(OH)₃, with OH or F on the centre", "what_changes": "the number of F groups on the centre", "about": "These values are gathered from the members' own records, and the series may have further members that aren't given here. A pair of members is compared in the methods that have both. The methods disagree on it if two put it in opposite orders, each by more than any stated margin, and it's otherwise too close to tell if one is within that margin. Signs are counted likewise. A percentage is null where the mean size is within the margin. Agreement between methods doesn't show that they're right.", "quantities": [{"quantity": "the free-energy barrier at 25 °C, in kJ/mol, as the largest rise from the separate reactants, their complex or an intermediate", "methods_and_checks": ["Each cluster is a free molecule, whose name gives the bond that breaks after a dash, or as atoms 1 and 2 of its SMILES, and one step's rate isn't a film's etch rate. The functionals' values are def2-TZVPD single points by PySCF 2.15.1, in SMD water unless another continuum is named, on B3LYP-D4's structures, which a learned potential proposed, and with B3LYP-D4's vibrations. Any CCSD(T) is Psi4 1.11's DLPNO, with MP2's correction to the basis limit and ωB97M-V's solvation. The separate reactants are the cluster alone, and the etchant with its waters, each at 1 mol/L but for water, which is pure. Every method's barrier is along the path whose top is the lowest found by ωB97M-V, though it may start from a minimum beside that path, and every method's highest free energy is on that same path, which needn't be the lowest by the other methods. These calculations missed their check against measurements. ωB97M-V's barriers are 13 kJ/mol (17%) off on average for molecules in water, and order 49 of 53 clearly different pairs rightly, but its differences are about as far off as the measured ones are large. Against films' etch rates it's 27 kJ/mol (30%) off for Si, Ge and their compounds, and 44 (54%) too low for metals' oxides. It orders only 24 of 35 clear pairs of films rightly, and wrongly makes nitride faster than silica in dilute HF, and Ge slower than Si in H₂O₂.", "The etchant's parts start together, and the cost of bringing them together from a dilute bath is left out."], "members": [{"member": "B(OH)₂–OSi(OH)₃", "note": "Associative. Its zero leaves out the coming together of F⁻ and NH₄⁺ from a dilute bath, whose free energy is −6 kJ/mol by ωB97M-V at 1 mol/L, from three waters round each.", "ωB97M-V": 69.2, "PBE0-D3(BJ)": 66.5, "r²SCAN-D4": 59.2, "LC-ωPBE-D3(BJ)": 79.5, "ωB97M-V in C-PCM": 59.6}, {"member": "B(OH)F–OSi(OH)₃", "note": "Associative. Its zero leaves out the coming together of F⁻ and NH₄⁺ from a dilute bath, whose free energy is −6 kJ/mol by ωB97M-V at 1 mol/L, from three waters round each. Its record lists a doubt.", "ωB97M-V": 80.1, "PBE0-D3(BJ)": 77.9, "r²SCAN-D4": 70.8, "LC-ωPBE-D3(BJ)": 83.3, "ωB97M-V in C-PCM": 81.0}], "agreement": {"margin": 4.0, "all methods": {"on_each_member's_sign": {"agree": 2, "disagree": 0}, "on_each_pair's_order": {"agree": 0, "disagree": 0, "too_close_to_tell": 1}}, "PBE0-D3(BJ) against ωB97M-V": {"on_each_member's_sign": {"agree": 2, "disagree": 0}, "on_each_pair's_order": {"agree": 1, "disagree": 0}, "mean_difference": -2.45, "mean_absolute_difference_as_percent_of_the_mean_size": 3.3, "mean_absolute_difference_in_changes_between_members_as_percent_of_their_mean_size": 4.6}, "r²SCAN-D4 against ωB97M-V": {"on_each_member's_sign": {"agree": 2, "disagree": 0}, "on_each_pair's_order": {"agree": 1, "disagree": 0}, "mean_difference": -9.65, "mean_absolute_difference_as_percent_of_the_mean_size": 12.9, "mean_absolute_difference_in_changes_between_members_as_percent_of_their_mean_size": 6.4}, "LC-ωPBE-D3(BJ) against ωB97M-V": {"on_each_member's_sign": {"agree": 2, "disagree": 0}, "on_each_pair's_order": {"agree": 0, "disagree": 0, "too_close_to_tell": 1}, "mean_difference": 6.75, "mean_absolute_difference_as_percent_of_the_mean_size": 9.0, "mean_absolute_difference_in_changes_between_members_as_percent_of_their_mean_size": 65.1}, "ωB97M-V in C-PCM against ωB97M-V": {"on_each_member's_sign": {"agree": 2, "disagree": 0}, "on_each_pair's_order": {"agree": 1, "disagree": 0}, "mean_difference": -4.35, "mean_absolute_difference_as_percent_of_the_mean_size": 7.0, "mean_absolute_difference_in_changes_between_members_as_percent_of_their_mean_size": 96.3}}}, {"quantity": "the path's highest free energy above the separate reactants at 25 °C, in kJ/mol", "methods_and_checks": ["Each cluster is a free molecule, whose name gives the bond that breaks after a dash, or as atoms 1 and 2 of its SMILES, and one step's rate isn't a film's etch rate. The functionals' values are def2-TZVPD single points by PySCF 2.15.1, in SMD water unless another continuum is named, on B3LYP-D4's structures, which a learned potential proposed, and with B3LYP-D4's vibrations. Any CCSD(T) is Psi4 1.11's DLPNO, with MP2's correction to the basis limit and ωB97M-V's solvation. The separate reactants are the cluster alone, and the etchant with its waters, each at 1 mol/L but for water, which is pure. Every method's barrier is along the path whose top is the lowest found by ωB97M-V, though it may start from a minimum beside that path, and every method's highest free energy is on that same path, which needn't be the lowest by the other methods. These calculations missed their check against measurements. ωB97M-V's barriers are 13 kJ/mol (17%) off on average for molecules in water, and order 49 of 53 clearly different pairs rightly, but its differences are about as far off as the measured ones are large. Against films' etch rates it's 27 kJ/mol (30%) off for Si, Ge and their compounds, and 44 (54%) too low for metals' oxides. It orders only 24 of 35 clear pairs of films rightly, and wrongly makes nitride faster than silica in dilute HF, and Ge slower than Si in H₂O₂.", "The etchant's parts start together, and the cost of bringing them together from a dilute bath is left out."], "members": [{"member": "B(OH)₂–OSi(OH)₃", "ωB97M-V": 69.2, "PBE0-D3(BJ)": 66.5, "r²SCAN-D4": 59.2, "LC-ωPBE-D3(BJ)": 79.5, "ωB97M-V in C-PCM": 59.6}, {"member": "B(OH)F–OSi(OH)₃", "ωB97M-V": 61.6, "PBE0-D3(BJ)": 58.1, "r²SCAN-D4": 49.7, "LC-ωPBE-D3(BJ)": 70.0, "ωB97M-V in C-PCM": 52.1}], "agreement": {"margin": 4.0, "all methods": {"on_each_member's_sign": {"agree": 2, "disagree": 0}, "on_each_pair's_order": {"agree": 1, "disagree": 0}}, "PBE0-D3(BJ) against ωB97M-V": {"on_each_member's_sign": {"agree": 2, "disagree": 0}, "on_each_pair's_order": {"agree": 1, "disagree": 0}, "mean_difference": -3.1, "mean_absolute_difference_as_percent_of_the_mean_size": 4.7, "mean_absolute_difference_in_changes_between_members_as_percent_of_their_mean_size": 10.5}, "r²SCAN-D4 against ωB97M-V": {"on_each_member's_sign": {"agree": 2, "disagree": 0}, "on_each_pair's_order": {"agree": 1, "disagree": 0}, "mean_difference": -10.9, "mean_absolute_difference_as_percent_of_the_mean_size": 16.7, "mean_absolute_difference_in_changes_between_members_as_percent_of_their_mean_size": 25.0}, "LC-ωPBE-D3(BJ) against ωB97M-V": {"on_each_member's_sign": {"agree": 2, "disagree": 0}, "on_each_pair's_order": {"agree": 1, "disagree": 0}, "mean_difference": 9.35, "mean_absolute_difference_as_percent_of_the_mean_size": 14.3, "mean_absolute_difference_in_changes_between_members_as_percent_of_their_mean_size": 25.0}, "ωB97M-V in C-PCM against ωB97M-V": {"on_each_member's_sign": {"agree": 2, "disagree": 0}, "on_each_pair's_order": {"agree": 1, "disagree": 0}, "mean_difference": -9.55, "mean_absolute_difference_as_percent_of_the_mean_size": 14.6, "mean_absolute_difference_in_changes_between_members_as_percent_of_their_mean_size": 1.3}}}]}